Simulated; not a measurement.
{"formula": "CaGdGa3O7", "space_group": "Cmm2", "property": "Bader charges", "method": {"name": "r²SCAN, with Bader's analysis of the density", "program": "our DFT code", "known_error": "In our tests on over 100 crystals, our DFT code's and VASP's mean charges of an element differed by 0.01 e in the median, and by about 0.3 e at most, in perchlorates, where our DFT code's match a calculation with all the electrons."}, "notes": ["Sites are numbered by element in the order of the structure's list, and are given only where an element's atoms differ by 0.05 e or more.", "A Bader charge is not an oxidation state: in a salt it's usually smaller, and in an alloy it also counts how the atoms share the space.", "Our own script averages the atoms' charges, and gives any maximum of the density on a bond between two like atoms of a non-metal or metalloid to those atoms.", "The remaining notes are on the crystal's structure and ground state.", "The gap in r²SCAN is typically 20 to 30% too narrow, by our tests.", "r²SCAN can choose the wrong magnetic order, or give one to a crystal that really has none."], "caution": "The crystal's structure or ground state is in some doubt; see the notes after the results.", "structure": {"cell": {"a": 11.125, "b": 11.11, "c": 5.194}, "sites": [["Ca", "4e", 0, 0.1596, 0], ["Gd", "4d", 0.3389, 0, 0.0313], ["Ga", "4c", 0.25, 0.25, 0.5215], ["Ga", "4d", 0.145, 0, 0.4798], ["Ga", "4e", 0, 0.3548, 0.5543], ["O", "2a", 0, 0, 0.3157], ["O", "2b", 0, 0.5, 0.728], ["O", "4d", 0.1487, 0, 0.8252], ["O", "4e", 0, 0.3683, 0.2084], ["O", "8f", 0.1249, 0.2859, 0.7343], ["O", "8f", 0.2233, 0.1227, 0.3047]], "relaxed_in": "r²SCAN", "starting_structure": "a guess, made by putting other elements into another crystal's structure, and relaxing or resizing it with learned potentials"}, "values": {"mean_charges_e": {"Ca": 1.66, "Gd": 2.24, "Ga": 1.88, "O": -1.36}, "charges_of_unlike_sites_e": {"Ga1": 1.92, "Ga2": 1.87, "Ga3": 1.86}, "mean_basin_volumes_Å3": {"Ca": 12.9, "Gd": 15.2, "Ga": 8.8, "O": 15.2}}, "ground_state": {"method": "r²SCAN", "program": "our DFT code", "energy_above_hull_meV_per_atom": 44, "magnetic_order": "antiferromagnetic", "kind_of_order_is_decided_in_this_method": false}, "notes_on_the_results": {"notes": ["The remaining notes are on the crystal's structure and ground state.", "The magnetic order is undecided, since the lowest states are too close to rank with confidence.", "The gap depends on the order: in r²SCAN and on the same k-points, another state, with a net moment of 7.0 μB per formula unit, has a gap that is 0.06 eV narrower."]}, "run_times": {"this_property": ["Our DFT code, r²SCAN single point with Bader charges (24 atoms, 128 k-points, spin-polarised): 2.4 min on 16 vCPUs (Intel Xeon)."]}}